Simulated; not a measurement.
{"formula": "ZrAt2Br", "space_group": "Cmcm", "property": "plasma frequency and Fermi velocity", "method": {"name": "r²SCAN+rVV10", "program": "The DFT code and BoltzTraP2 26.3.1", "known_error": "In our tests on 28 metals, its plasma frequencies missed the measured ones by 13% in the median and were mostly too high, most of all in the magnets Fe and FeSn, at 1.7 and 2.6 times the measured."}, "notes": ["BoltzTraP2 interpolated the bands from 15771 irreducible k-points. The sums over the Fermi surface are at 300 K, without spin–orbit coupling. The plasma frequency is Drude's, unscreened. All electrons are taken to have one mean free path λ, which isn't calculated. Correlations that make electrons heavier are left out.", "The remaining notes are on the crystal's structure and ground state.", "Nearly all the compounds of At from which the hull is built are copies of like elements' compounds, so a missing competing phase is likelier than usual.", "Spin–orbit coupling, left out unless a result names it, is strong in At. In our r²SCAN tests it raised four astatides' formation energies by 0.2 eV per At atom, lowered KAtF₄'s by as much, and narrowed the astatides' gaps by up to 0.9 eV."], "caution": "Some of these results are doubtful; see the notes after them.", "structure": {"cell": {"a": 13.436, "b": 6.953, "c": 6.455}, "sites": [["Zr", "4a", 0, 0, 0], ["At", "8g", 0.1608, 0.1917, 0.25], ["Br", "4c", 0, 0.6894, 0.25]], "relaxed_in": "r²SCAN+rVV10", "starting_structure": "a guess, made by putting other elements into another crystal's structure, with its cell estimated from like compounds, by learned potentials and a fit to DFT's volumes"}, "values": {"plasma_frequency_eV": 2.23, "rms_fermi_velocity_1e5_m_per_s": 5.6, "resistivity_times_mean_free_path_1e-16_ohm_m2": 69.0, "lowest_plasma_frequency_eV": 0.59, "highest_plasma_frequency_eV": 3.72, "resistivity_times_mean_free_path_along_best_axis_1e-16_ohm_m2": 28.8, "resistivity_times_mean_free_path_along_worst_axis_1e-16_ohm_m2": 295}, "ground_state": {"method": "r²SCAN+rVV10", "program": "dft", "energy_above_hull_meV_per_atom": 7, "magnetic_order": "none"}, "notes_on_the_results": {"notes": ["The plasma frequency is 3.72 eV along c, 0.83 along a and 0.59 along b, with a root mean square of 2.23. On their own k-mesh, these sums have 0.23 states per eV and atom at the Fermi level.", "The resistivity times λ is 28.8 × 10⁻¹⁶ Ω m² along c, 184 along a and 295 along b, with a harmonic mean of 69.0.", "These figures aren't quite converged: between the two densest k-meshes that were used, the lowest, the middle and the highest plasma frequency differ by 0.02, 0.02 and 0.21 eV, and their root mean square by 5%.", "Its free electrons move almost only along one direction. Such a metal often opens a gap by a Peierls distortion, which needs a larger cell or less symmetry than the relaxation allows."]}, "run_times": {"this_property": ["r²SCAN+rVV10 single point with band energies, 26 runs (8 atoms, 144 k-points): from 18 s (bands at 58 k-points) to 4.3 min (bands at 1,577 k-points) on 16 vCPUs (Intel Xeon), summing to 52 min.", "BoltzTraP2, band interpolation and Boltzmann transport, 5 runs (8 atoms, 6 bands): from 2 s (58 irreducible k-points) to 29 s (2,160 irreducible k-points) on 4 vCPUs (AMD EPYC), summing to 42 s.", "BoltzTraP2, band interpolation and Boltzmann transport, 2 runs (8 atoms, 6 bands): 1.8 min (5,896 irreducible k-points) and 18 min (15,771 irreducible k-points) on 32 vCPUs.", "Together these used 24 vCPU-hours."]}}